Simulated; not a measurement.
{"title": "Ordered monolayers of R–COOH (R = undecyl) on bare Cu₂O(111)", "method": "Plane-wave PAW DFT in VASP 6.6.1, at 0 K with no vibrations. rev-vdW-DF2 relaxed the structures, and r²SCAN+rVV10, optB88-vdW and BEEF-vdW are single points on those. The three vdW-DFs use VASP's recommended PAW datasets at 500 eV, and r²SCAN+rVV10 harder ones at 600 eV. The single points have real-space projectors, a dipole correction and on a metal a finer mesh of k-points than the relaxations. Smearing is Gaussian, of 0.15 eV on a metal and otherwise 0.03, and energies are extrapolated to none. At each density, rigid molecules with extended chains were packed from random starts, the learned potential PET-MAD-S with D3 relaxed and varied the best of those, and DFT relaxed the lowest few. The free molecule is the lowest of up to four conformers, with its chain extended. A second search on the potential began from the lowest arrangements of the heads and their protons that it had found with ethyl tails. Where a layer seemed to lie too high it had a further start, which was built from a like layer with another tail or on a like face, or came from a longer search on the potential.", "known_errors": "This kind of calculation missed our marks against measured monolayers, each of which was compared at its measured density, or else at the one with the lowest energy per molecule. For 33 layers the change of work function was off by 0.5 to 0.6 eV (69 to 87%, by the functional), mostly too negative, which is about as poor as guessing one value. Only 8 of those were measured from a clean face, and there rev-vdW-DF2 was off by 0.4 eV (56%). The tilts of 22 were off by 23° (109%), mostly too large. The thicknesses of 13 were off by 18%, and the densities of 18 by 19%, both mostly too small. The energies are unchecked. A second, harder search of 55 random layers found a packing over 0.1 eV lower for 3 of them, by up to 0.3 eV (16%). It moved their changes of work function, which depend strongly on the packing, by about 0.14 eV (12%) on average, and by up to 1.6 eV. Finer k-points moved 16 layers' energies by at most 0.02 eV (0.3% on average). The layer is a perfect crystal with at most three molecules in its cell, on a flat face. So small a cell can space the heads unevenly, which overstates a layer's crowding. A real layer has disordered chains, domains and pinholes, and may rebuild the face, as thiolates do on Cu, Ag and Au by binding adatoms. The search started from the stated form of the head, with acidic protons free to move, so another form may be lower. No barrier to forming the layer, or to its falling apart, was calculated. The energies leave out the entropy that a gas loses on binding, and any solvent, so they don't by themselves say which density forms. ", "face": {"name": "bare Cu₂O(111)", "made": "The slab was cut from the bulk crystal, with 4 trilayers, of which the lowest 2 are held. Its back is bare and relaxed. It keeps the lattice constants of r²SCAN+rVV10, and was relaxed again in each layer's own cell.", "reference": "In some cells the clean face takes another form, which in rev-vdW-DF2 lowers its energy by 0.13 eV per nm², and changes its work function by -0.13 eV. The energies and changes of work function all count from that form, whose gain per area and vacuum level are from runs in one such cell.", "caveat": "This is the stoichiometric face, whose singly bonded Cu have sunk sideways, 1.6 Å from their sites, and move easily. A face without them may be more stable, and wasn't tried."}, "molecule": {"formula": "C₁₂H₂₄O₂", "smiles": "OC(=O)CCCCCCCCCCC", "R": "undecyl"}, "equation": "R–COOH → RCOO* + H*", "notation": "* marks what is on the face, and a negative energy is downhill from the clean face and the gas. The H* is on one of the face's anions. A tilt is from the face's normal, and the thickness runs from the clean face's highest atom to each molecule's highest, both other than H, and is averaged over the cell's molecules. The change of work function is that of the vacuum level over the face, against that under the slab. It leaves out band bending.", "layers": [{"molecules_per_nm²": 4.84, "area_per_molecule_Å²": 20.7, "molecules_in_the_cell": 3, "k_points": "2×3", "energy_of_the_equation_per_molecule_eV": {"rev-vdW-DF2": -2.12, "r²SCAN+rVV10": -2.25, "optB88-vdW": -2.61, "BEEF-vdW": -1.65}, "energy_per_area_in_rev-vdW-DF2_eV_per_nm²": -10.3, "change_of_work_function_eV": {"rev-vdW-DF2": -1.48, "r²SCAN+rVV10": -1.51, "optB88-vdW": -1.47, "BEEF-vdW": -1.34}, "tilt_of_each_tail_degrees": [36, 37, 34], "thickness_Å": 14.0, "gauche_bonds_within_the_cell's_tails": 0, "each_molecule's_bonds_to_the_face_Å": ["none", "O–Cu 1.86", "O–Cu 1.85"], "packings_relaxed_with_the_potential": 480, "DFT's_other_packings_above_it_eV_per_molecule": [0.03, 0.07, 0.07, 0.08], "notes_on_the_results": {"doubts": ["Not every molecule has a bond to the face, going by distances.", "Protons moved as it relaxed. In each cell the molecules have given 2 to the face, where by the equation they give 3. The values are of the relaxed structure.", "One of the face's Cu has moved by 1.2 Å under the layer, and the values include that change of the face."]}}, {"molecules_per_nm²": 3.23, "area_per_molecule_Å²": 31.0, "molecules_in_the_cell": 1, "k_points": "3×3", "energy_of_the_equation_per_molecule_eV": {"rev-vdW-DF2": -2.28, "r²SCAN+rVV10": -2.38, "optB88-vdW": -2.7, "BEEF-vdW": -1.98}, "energy_per_area_in_rev-vdW-DF2_eV_per_nm²": -7.4, "change_of_work_function_eV": {"rev-vdW-DF2": -1.24, "r²SCAN+rVV10": -1.29, "optB88-vdW": -1.24, "BEEF-vdW": -1.16}, "tilt_of_each_tail_degrees": [52], "thickness_Å": 11.1, "gauche_bonds_within_the_cell's_tails": 0, "each_molecule's_bonds_to_the_face_Å": ["O–Cu 1.87"], "packings_relaxed_with_the_potential": 240, "DFT's_other_packings_above_it_eV_per_molecule": [0.02, 0.07], "doubts": ["Some of these results are doubtful; see the notes after them."], "notes_on_the_results": {"doubts": ["Protons moved as it relaxed. In each cell the molecules have given none to the face, where by the equation they give 1. The values are of the relaxed structure.", "One of the face's Cu has moved by 1.4 Å under the layer, and the values include that change of the face."]}}], "between_the_densities": {"molecules_per_nm²_with_the_lowest_energy_per_molecule": {"rev-vdW-DF2": 3.23, "r²SCAN+rVV10": 3.23, "optB88-vdW": 3.23, "BEEF-vdW": 3.23}, "one_density_is_within_0.05_eV_of_the_lowest_in_every_method": true, "energy_of_each_added_molecule_eV": {"from 3.23 to 4.84 per nm²": {"rev-vdW-DF2": -1.8, "r²SCAN+rVV10": -2.0, "optB88-vdW": -2.4, "BEEF-vdW": -1.0}}, "note": "An added molecule's energy is a small difference between two layers, which magnifies their errors several times."}, "structure_of_one_layer": {"molecules_per_nm²": 3.23, "cell_Å": [[2.991, -5.181, 0.0], [2.991, 5.181, 0.0], [0.0, 0.0, 42.0]], "atoms_Å": ["O 3.50 1.74 1.00 held", "Cu 0.98 -0.50 2.22 held", "Cu 2.12 2.66 1.72 held", "Cu 1.95 -2.58 1.63 held", "Cu 3.38 0.08 1.69 held", "O 3.50 -1.71 2.11 held", "O 2.84 -4.79 3.47 held", "Cu 3.04 -1.50 3.91 held", "Cu 4.33 1.22 4.16 held", "Cu 1.33 1.23 4.21 held", "Cu 2.77 3.87 4.25 held", "O 2.84 2.11 4.84 held", "O 2.78 -1.35 5.78", "Cu 2.81 2.12 6.67", "Cu 1.29 -0.48 6.52", "Cu 4.26 -0.49 6.55", "Cu 2.78 -3.06 6.56", "O 5.77 0.38 7.25", "O 2.79 2.14 8.52", "Cu 3.03 5.45 9.10", "Cu 4.26 -2.15 9.07", "Cu 4.36 3.01 8.97", "Cu 2.83 0.32 8.88", "O 2.78 -1.31 9.79", "O 8.02 -0.37 11.93", "C 6.92 0.33 11.91", "O 6.11 0.42 10.96", "C 6.66 1.14 13.16", "C 5.21 1.56 13.37", "C 5.08 2.48 14.58", "C 3.64 2.88 14.91", "C 3.54 3.80 16.13", "C 2.12 4.21 16.48", "C 2.04 5.13 17.70", "C 0.61 5.52 18.08", "C 0.53 6.45 19.29", "C -0.90 6.87 19.63", "C -0.98 7.81 20.84", "H 7.29 2.04 13.05", "H 7.06 0.59 14.02", "H 4.57 0.66 13.50", "H 4.83 2.07 12.47", "H 5.53 2.00 15.47", "H 5.68 3.40 14.39", "H 3.19 3.38 14.03", "H 3.04 1.97 15.09", "H 4.16 4.70 15.96", "H 4.00 3.29 17.00", "H 1.65 4.71 15.61", "H 1.51 3.30 16.66", "H 2.53 4.63 18.56", "H 2.63 6.05 17.51", "H 0.02 4.60 18.28", "H 0.12 6.01 17.21", "H 1.15 7.35 19.11", "H 0.99 5.95 20.17", "H -1.51 5.97 19.82", "H -1.35 7.37 18.75", "H -0.38 8.72 20.68", "H -2.02 8.12 21.04", "H -0.59 7.31 21.75", "H 2.36 -0.85 10.96"]}, "run_times": ["rev-vdW-DF2 relaxation of a molecule in VASP, with the learned potential PET-MAD-S choosing the steps, 2 runs (38 atoms): 547 to 549 s each on 32 vCPUs (AMD EPYC).", "single points of a molecule in VASP, in rev-vdW-DF2, optB88-vdW, BEEF-vdW (38 atoms): 533 s on 32 vCPUs (AMD EPYC).", "single points of a molecule in VASP, in r²SCAN+rVV10 (38 atoms): 637 s on 32 vCPUs (AMD EPYC).", "search over packings with the learned potential PET-MAD-S and D3, 7 runs (81 to 162 atoms): 1,257 to 5,043 s each on 32 vCPUs (AMD EPYC, Intel Xeon).", "rev-vdW-DF2 relaxation in VASP, with the learned potential PET-MAD-S choosing the steps, 8 runs (62 to 162 atoms): 449 to 4,377 s each on 32 vCPUs (AMD EPYC, Intel Xeon).", "rev-vdW-DF2 relaxation in VASP, with the learned potential PET-MAD-S choosing the steps, 4 runs (24 to 48 atoms): 1,128 to 3,245 s each on 16 vCPUs (AMD EPYC).", "single points in VASP, in rev-vdW-DF2, optB88-vdW, BEEF-vdW, 2 runs (62 to 162 atoms): 583 to 1,300 s each on 32 vCPUs (AMD EPYC).", "single points in VASP, in r²SCAN+rVV10, 4 runs (24 to 162 atoms): 332 to 1,372 s each on 32 vCPUs (AMD EPYC, Intel Xeon).", "single points in VASP, in rev-vdW-DF2, with spin, 2 runs (62 to 162 atoms): 505 to 1,483 s each on 32 vCPUs (AMD EPYC, Intel Xeon).", "single points in VASP, in rev-vdW-DF2, optB88-vdW, BEEF-vdW, 2 runs (24 to 48 atoms): 1,032 to 1,459 s each on 16 vCPUs (AMD EPYC).", "search over packings with the learned potential PET-MAD-S and D3, 7 runs (35 to 62 atoms): 181 to 559 s each on 16 vCPUs (AMD EPYC, Intel Xeon)."]}